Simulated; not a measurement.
{"formula": "Ba4YRu3O12", "space_group": "Cm", "property": "orbital make-up of the electronic states", "method": {"name": "r²SCAN, with Löwdin's projections of the states", "program": "our DFT code", "known_error": "In our tests on 61 crystals, our DFT code and VASP agreed within 0.05 eV on a centre and 1 point on a share nine times in ten, but another choice of orbitals often changes a share by 10 to 60% of itself, and typically moves a centre by 0.1 eV, or by 0.3 for an early metal's d and 0.7 for a metal's p."}, "notes": ["Our DFT code projects the states on free atoms' orbitals, made orthogonal by Löwdin's method, and our own script averages over energy, so counts and shares are approximate.", "A shell's centre is the mean energy of the middle 80% of its filled states, over all its element's atoms, and its marks are the means around their 10% and 90% points. Its count includes its share of the bonds, so a formally empty shell has one too.", "What a shell has below the lowest energy that is counted, as in the 2s bands of N, O and F, is left out, so its count can be short.", "Energies are from the valence-band top, and states are counted down to −12 eV, or −17 for Ba 5p. A shell may have gaps between its marks, so its centre is a mean and needn't be a level. Weight in a distant band can pull a mark far out, and the centre too.", "The shares of the highest filled and the lowest empty state are means over any states that are degenerate with them. Those within 0.3 eV can differ, since a flatter band nearby can outweigh that state.", "The rest of the states lies in shells that aren't named, such as most elements' outer s, or in no orbital, as between the atoms. Most metals' empty p shells aren't projected on, so their neighbours' counts and shares take in part of that weight.", "The empty d shell of Ba is projected on for the shares, and not for the counts.", "The d shells of Ba and Y are wide enough to take in part of the neighbours' states, so their weight in the filled states can be too high.", "These states are calculated without spin–orbit coupling, which would split Ba 5p.", "The remaining notes are on the crystal's structure and ground state.", "The crystal's structure is within 0.1 Å of space group C2/m.", "r²SCAN can choose the wrong magnetic order, or give one to a crystal that really has none."], "caution": "The crystal's structure or ground state is in some doubt; see the notes after the results.", "structure": {"cell": {"a": 10.228, "b": 5.876, "c": 10.216, "beta": 108.63}, "sites": [["Ba", "2a", 0, 0, 0], ["Ba", "2a", 0.1566, 0, 0.4605], ["Ba", "2a", 0.414, 0, 0.243], ["Ba", "2a", 0.5739, 0, 0.7069], ["Y", "2a", 0.2866, 0, 0.8531], ["Ru", "2a", 0.6956, 0, 0.0932], ["Ru", "2a", 0.7858, 0, 0.3516], ["Ru", "2a", 0.8778, 0, 0.6128], ["O", "2a", 0.073, 0, 0.7093], ["O", "2a", 0.5, 0, 0.9974], ["O", "2a", 0.6786, 0, 0.49], ["O", "2a", 0.895, 0, 0.2155], ["O", "4b", 0.1664, 0.2639, 0.2288], ["O", "4b", 0.2304, 0.2646, 0.9782], ["O", "4b", 0.3431, 0.2644, 0.727], ["O", "4b", 0.4079, 0.2694, 0.4763]], "relaxed_in": "r²SCAN", "starting_structure": "a guess, made by putting other elements into another crystal's structure, and relaxing or resizing it with learned potentials"}, "values": {"filled_shells": {"Ba 5p": {"electrons_per_atom": 5.9, "centre_eV": -12.33, "lower_mark_eV": -12.6, "upper_mark_eV": -11.6}, "Y 4d": {"electrons_per_atom": 1.3, "centre_eV": -3.97, "lower_mark_eV": -6.2, "upper_mark_eV": -1.8}, "Ru 4d": {"electrons_per_atom": 5.8, "centre_eV": -4.33, "lower_mark_eV": -6.6, "upper_mark_eV": -0.5}, "O 2p": {"electrons_per_atom": 5.0, "centre_eV": -3.66, "lower_mark_eV": -6.0, "upper_mark_eV": -1.8}}, "shares_within_0.3_eV_of_the_valence_band_top_percent": {"Ru 4d": 64, "O 2p": 31, "Ba 5d": 2, "the rest": 2}, "shares_within_0.3_eV_of_the_conduction_band_bottom_percent": {"Ru 4d": 66, "O 2p": 27, "Ba 5d": 3, "Y 4d": 2, "the rest": 2}, "shares_of_the_highest_filled_state_percent": {"Ru 4d": 62, "O 2p": 34, "Ba 5d": 2, "the rest": 2}, "shares_of_the_lowest_empty_state_percent": {"Ru 4d": 71, "O 2p": 21, "Ba 5d": 3, "Y 4d": 3, "the rest": 3}}, "ground_state": {"method": "r²SCAN", "program": "our DFT code", "energy_above_hull_meV_per_atom": 5, "magnetic_order": "antiferromagnetic"}, "notes_on_the_results": {"notes": ["The highest energy at which Ba 5p holds most of the states is −12.03 eV, and the next band begins 4.95 eV above that.", "The remaining notes are on the crystal's structure and ground state.", "The crystal's relaxation began in space group R-3m with 20 atoms in the primitive cell, and didn't keep that symmetry.", "Without a U, the gap in r²SCAN of a compound with moments on an open d shell can be several times too narrow.", "The ground state leaves out spin–orbit coupling, which is strong on Ru, and can change or remove the moments, and with them the order and any gap."]}, "run_times": {"this_property": ["Our DFT code, r²SCAN single point with density of states, 2 runs (40 atoms, 45 k-points, 360-point k-mesh for the density of states, spin-polarised): 17 to 19 min each on 16 vCPUs.", "Of these, the runs added for the analysis of the shells (methods run: r²SCAN) used 4.5 vCPU-hours.", "Of these, the runs added for the analysis of the band edges (methods run: r²SCAN) used 5.1 vCPU-hours.", "A calculation may also rest on runs that weren't added for it."]}}